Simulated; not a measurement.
{"formula": "CsGdPo2", "space_group": "R-3m", "property": "band gap", "method": {"name": "HSE06, without phonons or spin–orbit coupling, but for the values that name the coupling", "program": "dft", "known_error": "We have no test against measurement on compounds of Po or At, and in our tests on 56 of Tl, Pb or Bi, HSE06 without spin–orbit coupling missed the measured gap by 0.5 eV on average, and was usually too wide."}, "notes": ["Whether the gap is direct is judged in the zone of the magnetic cell, which is twice as large as the crystal's primitive cell and folds its bands.", "That is with the moments along c, and is only an estimate, since a magnet's band edges may be other states in the two methods.", "The remaining notes are on the crystal's structure and ground state.", "Nearly all the compounds of Po from which the hull is built are copies of like elements' compounds, so a missing competing phase is likelier than usual.", "r²SCAN+rVV10 can choose the wrong magnetic order, or give one to a crystal that really has none."], "values": {"band_gap_eV": 1.65, "gap_type": "indirect", "least_direct_gap_eV": 1.78, "band_gap_with_spin_orbit_eV": 0.96}, "structure": {"cell": {"a": 4.637, "c": 27.101}, "sites": [["Cs", "3a", 0, 0, 0], ["Gd", "3b", 0, 0, 0.5], ["Po", "6c", 0, 0, 0.2318]], "relaxed_in": "r²SCAN+rVV10", "starting_structure": "a guess, made by putting other elements into another crystal's structure, with its cell estimated from like compounds, by learned potentials and a fit to DFT's volumes"}, "ground_state": {"method": "r²SCAN+rVV10", "program": "dft", "energy_above_hull_meV_per_atom": 0, "band_gap_eV": 1.37, "band_gap_with_spin_orbit_eV": 0.68, "magnetic_order": "antiferromagnetic"}, "notes_on_the_results": {"notes": ["The gap with spin–orbit coupling is HSE06's, less the 0.69 eV that the coupling takes from the gap in r²SCAN+rVV10 on this structure."]}, "run_times": {"this_property": ["HSE06 single point with band energies (8 atoms, 25 k-points, bands at 5 k-points, spin-polarised): 75 s on 16 vCPUs (Intel Xeon).", "PBEsol+U single point (8 atoms, 10 k-points, spin-polarised): 11 s on 4 vCPUs (Intel Xeon).", "HSE06 single point (8 atoms, 25 k-points, spin-polarised): 36 s on 16 vCPUs (Intel Xeon).", "Together these used 30 vCPU-minutes."]}}